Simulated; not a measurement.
{"material": "amorphous Si₃₉Mg₂₈La₁₇Al₁₆ oxide", "family": "silicate, aluminate and oxynitride glasses", "design": {"Al": 16, "Mg": 28, "Sr": 0, "La": 17, "Y": 0, "Sc": 0, "Ta": 0, "Ti": 0, "nitrogen": 0}, "nominal_atomic_percent": {"Si": 15.26, "Mg": 10.96, "La": 6.65, "Al": 6.26, "O": 60.86}, "method": "One small cell of this glass, which a learned potential quenched from the melt. r²SCAN in the DFT code relaxed the atoms without spin, in a cell whose volume the potential had set, and HSE06 was run on the result. A gap lies between a cell's highest filled and lowest empty levels at Γ, so tail and defect states count. The formation energy is from the elements' crystals and O₂ and N₂ molecules, with no correction. The quench is many orders of magnitude faster than any real melt's, and the glass has no hydrogen or pores, so a deposited film may be denser or lighter. This composition may crystallise or unmix when it is really melted.", "check_against_measurements": "None of these values has been checked against measurements.", "atoms_in_the_cell": {"Al": 5, "La": 5, "Mg": 9, "O": 48, "Si": 12}, "shows_crystalline_order": false, "formation_energy_ev_per_atom": -3.114, "r2scan_gap_ev": 4.654, "hse06_gap_ev": 5.735, "relaxation": {"converged": true, "steps": 6, "energy_change_ev": -0.089, "largest_force_left_ev_per_angstrom": 0.031}, "structure_from_the_learned_potential": {"cubic_cell_side_angstrom": 10.153, "positions_angstrom": {"Al": [[4.298, 4.061, 0.425], [0.04, 6.445, 0.306], [2.56, 8.201, 9.022], [6.702, 0.625, 2.021], [9.536, 1.589, 5.566]], "La": [[8.188, 3.877, 9.833], [5.513, 8.874, 6.59], [6.12, 6.172, 4.112], [9.829, 0.361, 8.834], [3.551, 0.123, 1.128]], "Mg": [[3.36, 6.548, 5.96], [1.417, 8.991, 6.159], [2.675, 3.705, 7.898], [8.033, 7.916, 1.512], [5.351, 2.09, 4.208], [8.821, 7.528, 5.92], [0.841, 7.838, 3.187], [5.611, 5.247, 7.788], [2.392, 1.629, 5.228]], "O": [[2.774, 9.966, 5.002], [3.941, 5.379, 4.455], [3.077, 8.24, 7.357], [7.249, 8.341, 4.89], [4.635, 8.176, 4.379], [6.224, 7.582, 9.089], [4.669, 3.547, 7.593], [8.208, 0.745, 4.808], [3.898, 4.4, 2.054], [8.385, 8.982, 10.008], [8.318, 5.668, 5.563], [2.562, 8.858, 2.585], [6.597, 3.613, 3.94], [2.095, 7.55, 4.707], [7.979, 8.399, 7.482], [6.003, 0.219, 0.437], [2.673, 3.561, 9.906], [7.801, 9.527, 2.607], [9.698, 8.687, 4.382], [5.25, 1.3, 5.963], [1.613, 4.459, 3.527], [7.396, 4.546, 7.771], [0.254, 0.47, 6.614], [3.508, 2.786, 4.139], [2.846, 1.946, 7.079], [2.243, 5.433, 7.185], [1.282, 6.835, 9.196], [6.089, 7.254, 1.55], [4.984, 0.963, 8.416], [0.237, 2.518, 9.525], [1.825, 9.663, 9.657], [5.472, 2.802, 0.064], [1.202, 2.558, 1.829], [9.906, 7.306, 1.741], [5.165, 0.757, 2.81], [3.893, 7.967, 0.052], [8.622, 6.526, 9.58], [9.256, 3.694, 3.208], [7.594, 1.671, 9.019], [9.891, 5.041, 7.707], [0.362, 4.753, 0.556], [4.923, 5.531, 9.801], [7.634, 2.11, 1.918], [9.02, 3.071, 6.277], [0.678, 2.061, 4.399], [5.336, 6.582, 6.429], [7.445, 4.74, 1.705], [0.379, 7.457, 6.858]], "Si": [[7.686, 3.524, 2.751], [4.483, 1.981, 7.19], [5.261, 7.07, 0.189], [3.266, 4.264, 3.535], [6.097, 1.447, 9.53], [8.254, 9.423, 4.182], [1.157, 3.358, 0.385], [8.62, 4.56, 6.687], [0.897, 6.187, 7.665], [3.147, 8.683, 4.104], [0.619, 3.204, 3.244], [7.847, 7.86, 8.977]]}}, "structure_relaxed_by_dft": {"cubic_cell_side_angstrom": 10.153, "positions_angstrom": {"Al": [[4.3, 4.075, 0.432], [0.031, 6.458, 0.287], [2.567, 8.221, 9.016], [6.72, 0.648, 2.038], [9.529, 1.569, 5.564]], "La": [[8.167, 3.875, 9.871], [5.513, 8.872, 6.563], [6.118, 6.126, 4.091], [9.836, 0.378, 8.833], [3.581, 0.14, 1.149]], "Mg": [[3.363, 6.536, 5.927], [1.429, 8.975, 6.139], [2.635, 3.71, 7.874], [8.042, 7.947, 1.472], [5.36, 2.091, 4.262], [8.83, 7.503, 5.9], [0.832, 7.848, 3.182], [5.604, 5.229, 7.769], [2.408, 1.596, 5.224]], "O": [[2.807, 9.938, 5.034], [3.957, 5.33, 4.474], [3.09, 8.236, 7.356], [7.267, 8.318, 4.849], [4.636, 8.153, 4.375], [6.215, 7.594, 9.037], [4.634, 3.548, 7.609], [8.185, 0.742, 4.797], [3.895, 4.389, 2.063], [8.38, 8.995, 9.962], [8.329, 5.644, 5.555], [2.568, 8.891, 2.597], [6.604, 3.591, 3.961], [2.1, 7.538, 4.685], [7.989, 8.38, 7.448], [5.999, 0.244, 0.466], [2.664, 3.581, 9.899], [7.835, 9.541, 2.588], [9.709, 8.708, 4.385], [5.221, 1.288, 6.01], [1.617, 4.441, 3.571], [7.397, 4.546, 7.779], [0.243, 0.444, 6.618], [3.511, 2.745, 4.122], [2.816, 1.95, 7.078], [2.25, 5.445, 7.16], [1.271, 6.85, 9.177], [6.107, 7.277, 1.515], [4.907, 0.986, 8.488], [0.228, 2.539, 9.539], [1.828, 9.674, 9.653], [5.488, 2.825, 0.101], [1.209, 2.583, 1.83], [9.912, 7.336, 1.718], [5.2, 0.77, 2.85], [3.906, 7.981, 0.037], [8.591, 6.529, 9.593], [9.254, 3.667, 3.237], [7.559, 1.687, 9.004], [9.908, 5.041, 7.702], [0.349, 4.769, 0.584], [4.938, 5.541, 9.796], [7.639, 2.14, 1.895], [9.028, 3.05, 6.298], [0.685, 2.024, 4.395], [5.338, 6.56, 6.408], [7.446, 4.768, 1.767], [0.383, 7.46, 6.839]], "Si": [[7.686, 3.525, 2.772], [4.445, 1.979, 7.224], [5.278, 7.089, 0.157], [3.264, 4.23, 3.545], [6.073, 1.462, 9.549], [8.261, 9.419, 4.162], [1.155, 3.38, 0.392], [8.622, 4.547, 6.699], [0.905, 6.194, 7.639], [3.153, 8.67, 4.108], [0.619, 3.193, 3.265], [7.844, 7.862, 8.947]]}}, "run_times": ["a learned potential's quench at 7 K/ps in LAMMPS, 4 melts to a run, 4 runs (401 atoms): 3,106 to 3,146 s each on 4 vCPUs (Intel Xeon).", "a learned potential's quench of 6 small cells in LAMMPS (79 atoms): 165 s on 4 vCPUs (Intel Xeon).", "r²SCAN relaxation, 6 runs (77 to 79 atoms): 24 to 43 s each on 16 vCPUs (AMD EPYC, Intel Xeon).", "r²SCAN single point, 6 runs (77 to 79 atoms): 5 to 9 s each on 16 vCPUs (AMD EPYC, Intel Xeon).", "HSE06 single point, 6 runs (77 to 79 atoms): 11 to 27 s each on 16 vCPUs (AMD EPYC, Intel Xeon)."]}